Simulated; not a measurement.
{"material": "Ia-3 Dy₂O₃(110) on F-43m CdS(110)", "family": "junctions of semiconductors and insulators", "design": {"substrate": "CdS F-43m", "film": "Dy2O3", "fit": 1}, "method": "One abrupt interface between two stoichiometric slabs in vacuum, at 0 K, with the film strained to the substrate. Indices are on the axes of each space group's standard setting. Each crystal was relaxed beforehand in r²SCAN+rVV10 in VASP. The learned potential PET-MAD ranked its faces and endings, and with D3 chose the arrangement, and but for magnetic metals and some other magnets set the film's thinning and inner displacements and each slab's far face, which DFT holds as they are. r²SCAN+rVV10 in our DFT code (PAW, 480 eV, dipole correction) relaxed up to 6 Å on each side of the interface, and the same atoms of each slab alone, for up to three pairs of endings. The values are those of the pair with the highest work of separation less the cost of its two cuts, which is the potential's less what the bare slabs gain in DFT. Band edges are those of the unstrained bulk crystals in HSE06, plus any spin–orbit shift from r²SCAN in VASP, lined up by the atoms' potentials in each slab's middle, and followed to the interface along any field there.", "check_against_measurements": {"summary": "The valence offsets were compared with published measurements on 103 pairs, whatever face was measured, and the conduction offsets on 40, many of them derived from measured gaps. They were 0.91 and 0.93 eV off (root mean square). Half of the valence offsets were within 0.38 eV, but 19 missed by over 1 eV, and the worst by 3.9 eV. Sorted afterwards, those with a face that is said to be made neutral by a partly filled plane, or with a warning of a field, did no better than predicting no change, and those with a gap of over 6 eV were about 1.2 eV off. The work and the dipole are unchecked. About a fifth of the library was added after this comparison: most of its magnets, ordered alloys and semimetals, every crystal of over 24 atoms, and those with Pr, Nd or a noble gas.", "properties": {"valence offset": {"bar": "missed, with a mean error in a change of 0.92 eV, against a bar of 0.35 and 1.76 for predicting no change", "least_change_taken_as_resolved": "0.95 eV"}, "conduction offset": {"bar": "missed, with a mean error in a change of 0.70 eV, against a bar of 0.35 and 1.42 for predicting no change", "least_change_taken_as_resolved": "0.95 eV"}}}, "known_limit": "Where our DFT code holds a lanthanide's 4f shell in the core, it uses pslibrary's PAW files with an added f projector. That projector was set by agreement with VASP, so a repeat in VASP isn't wholly independent. Our DFT code often warns that a k-mesh, which is shifted off Γ, lacks the crystal's symmetry. For 107 bulk crystals with that warning, the HSE06 gaps were within 0.1 eV of VASP's. Its effect on the slabs is untested.", "warnings": ["The 4f electrons of Dy are held in the core, as for a trivalent atom, by pslibrary's PAW files with an added f projector that was set by agreement with VASP.", "Only those faces of Dy₂O₃ that have small cells were tried, so it may have one of lower energy.", "Nothing tests how far the two crystals would react in time, or whether this interface could be grown. Other faces, endings or oxygen contents can give very different values."], "caution": "Some of these results are doubtful; see the notes after them.", "substrate": {"formula": "CdS", "space_group": "F-43m", "lattice_lengths_A": [5.862, 5.862, 5.862], "face": "(110)", "cells_in_the_ending": 1, "outer_planes_before_relaxing": "CdS, CdS at 2.1 Å", "on_the_relaxed_bare_face": "each element's outermost atom lies at a depth of 0.0 Å for S and 0.7 Å for Cd", "hse06_gap_eV": 2.11, "r2scan_rvv10_gap_without_spin_orbit_coupling_eV": 1.5, "spin_orbit_coupling_included": true, "bare_ionisation_energy_eV": 6.7, "bare_electron_affinity_eV": 4.59}, "film": {"formula": "Dy2O3", "space_group": "Ia-3", "lattice_lengths_A": [10.57, 10.57, 10.57], "face": "(110)", "cells_in_the_ending": 1, "outer_planes_before_relaxing": "Dy₃O₃, DyO₃ at 0.4 Å, DyO₃ at 1.9 Å, Dy₃O₂ at 2.2 Å", "on_the_relaxed_bare_face": "each element's outermost atom lies at a depth of 0.0 Å for O and 0.0 Å for Dy", "note": "The lattice lengths are the unstrained crystal's, and the bare levels the strained film's.", "hse06_gap_eV": 5.49, "r2scan_rvv10_gap_without_spin_orbit_coupling_eV": 4.43, "spin_orbit_coupling_included": true, "bare_ionisation_energy_eV": 5.8, "bare_electron_affinity_eV": 0.31}, "fit": "2 cells of Dy₂O₃(110) on 6 of CdS(110), with [001] along [1-1-1], in 145.8 Å² and 332 atoms; the film is strained by −3.9% and −3.9% in the plane and +3.8% along its normal", "values": {"valence_offset_eV": -0.88, "conduction_offset_eV": 2.5, "work_of_separation_J_per_m2": 0.82, "shortest_distance_across_A": 2.19, "interface_dipole_eV": -1.77, "alignment": "straddling (type I), with the lower conduction edge in CdS and the higher valence edge in CdS"}, "standard_errors": {}, "definitions": {"valence_offset_eV": "The film's valence edge less the substrate's.", "conduction_offset_eV": "The film's conduction edge less the substrate's.", "work_of_separation_J_per_m2": "The energy to part the interface into two relaxed slabs, with the film still strained.", "shortest_distance_across_A": "The shortest distance between an atom of the substrate and one of the film.", "interface_dipole_eV": "How far joining raises the film's levels against the substrate's, from where a common vacuum level puts them."}, "search": ["the learned potential PET-MAD, with D3's dispersion, relaxed 64 placings of 2 pairs of endings, and has a work of separation of 0.85 J/m² for this one", "CdS ends, before relaxing and in one cell of its face, in CdS, CdS at 2.1 Å", "Dy₂O₃ ends, before relaxing and in one cell of its face, in Dy₃O₃, DyO₃ at 0.4 Å, DyO₃ at 1.9 Å, Dy₃O₂ at 2.2 Å", "the potential has no spin, and was given Y in place of Dy"], "other_endings": ["in the same DFT with Dy₂O₃ ending in DyO₃, Dy₃O₂ at 0.4 Å, O at 0.6 Å, Dy₃O₃ at 2.1 Å, which ranks 0.06 J/m² behind: valence offset −0.80 eV, conduction offset +2.59 eV, dipole −1.46 eV and work of separation 0.76 J/m², with a bare ionisation energy of 6.04 eV for Dy₂O₃ and O–Cd nearest across (its joined cell's furthest atom, of Cd, moved 1.60 Å; less sure, for a rearranged joined cell)"], "bonding": "shortest distance across 2.19 Å (O–Cd, the film's atom first); contacts within 1.17 times their covalent radii and 0.7 Å of both atoms' shortest: O–Cd 3.4 per nm² at 2.19–2.37 Å, Dy–S 5.5 per nm² at 2.82–3.16 Å, Dy–Cd 0.7 per nm² at 3.43 Å", "structure": {"cell_A": [[8.29, 5.862, 0.0], [-8.29, 11.724, 0.0], [0.0, 0.0, 56.0]], "symbols": "Cd S Cd S Cd S Cd S Cd S Cd S Cd S Cd S Cd S Cd S Cd S Cd S Cd S Cd S Cd S Cd S Cd S Cd S Cd S Cd S Cd S Cd S Cd S Cd S Cd S Cd S Cd S Cd S Cd S Cd S Cd S Cd S Cd S Cd S Cd S Cd S Cd S Cd S Cd S Cd S Cd S Cd S Cd S Cd S Cd S Cd S Cd S Cd S Cd S Cd S Cd S Cd S Cd S Cd S Cd S Cd S Cd S Cd S Cd S Cd S Cd S Cd S Cd S Cd S Cd S Cd S O Dy O O Dy Dy O O Dy O Dy O O O Dy Dy O O O Dy O Dy O O Dy Dy O O Dy O Dy O O O Dy Dy O O O Dy O Dy O O Dy Dy O O Dy O Dy O O O Dy Dy O O O Dy O Dy O O Dy Dy O O Dy O Dy O O O Dy Dy O O O Dy O Dy O O Dy Dy O O Dy O Dy O O O Dy Dy O O O Dy O Dy O O Dy Dy O O Dy O Dy O O O Dy Dy O O O Dy O Dy O O Dy Dy O O Dy O Dy O O O Dy Dy O O O Dy O Dy O O Dy Dy O O Dy O Dy O O O Dy Dy O O O Dy O Dy O O Dy Dy O O Dy O Dy O O O Dy Dy O O O Dy O Dy O O Dy Dy O O Dy O Dy O O O Dy Dy O O O Dy", "substrate_atoms": 132, "positions_from_the_learned_potential_A": [[-4.14, 6.3, 8.19], [-2.06, 7.45, 7.54], [-2.07, 8.83, 9.63], [-4.14, 10.28, 9.8], [-4.14, 5.91, 11.87], [-2.07, 7.37, 11.77], [-2.07, 8.79, 13.88], [-4.15, 10.26, 13.88], [-4.15, 5.86, 15.95], [-2.07, 7.33, 15.95], [-2.07, 8.79, 18.02], [-4.15, 10.26, 18.02], [-4.15, 5.86, 20.1], [-2.07, 7.33, 20.1], [-2.07, 8.79, 22.17], [-4.15, 10.26, 22.17], [-4.17, 5.89, 24.21], [-2.16, 7.46, 24.3], [-2.19, 9.03, 26.36], [-4.3, 10.4, 26.43], [-3.91, 5.54, 28.18], [-2.12, 7.3, 28.2], [-4.14, 12.17, 8.19], [-2.06, 13.31, 7.54], [-2.07, 14.69, 9.63], [4.15, 4.42, 9.8], [-4.14, 11.77, 11.87], [-2.07, 13.23, 11.77], [-2.07, 14.66, 13.88], [4.15, 4.4, 13.88], [-4.15, 11.72, 15.95], [-2.07, 13.19, 15.95], [-2.07, 14.66, 18.02], [4.15, 4.4, 18.02], [-4.15, 11.72, 20.1], [-2.07, 13.19, 20.1], [-2.07, 14.66, 22.17], [4.15, 4.4, 22.17], [-4.1, 11.73, 24.24], [-2.04, 13.22, 24.31], [-2.01, 14.58, 26.49], [4.32, 4.5, 26.31], [-4.48, 12.22, 28.16], [-2.19, 13.24, 28.63], [0.01, 0.44, 8.19], [2.08, 1.59, 7.54], [2.08, 2.96, 9.63], [0.01, 4.42, 9.8], [0.0, 0.05, 11.87], [2.08, 1.51, 11.77], [2.07, 2.93, 13.88], [0.0, 4.4, 13.88], [0.0, 0.0, 15.95], [2.07, 1.47, 15.95], [2.07, 2.93, 18.02], [0.0, 4.4, 18.02], [0.0, 0.0, 20.1], [2.07, 1.47, 20.1], [2.07, 2.93, 22.17], [0.0, 4.4, 22.17], [0.06, 17.42, 24.35], [-6.21, 13.12, 24.17], [2.19, 3.24, 25.88], [-0.12, 4.25, 25.77], [0.39, 0.39, 28.31], [2.02, 2.21, 28.12], [0.01, 6.3, 8.19], [2.08, 7.45, 7.54], [2.08, 8.83, 9.63], [0.01, 10.28, 9.8], [0.0, 5.91, 11.87], [2.08, 7.37, 11.77], [2.07, 8.79, 13.88], [0.0, 10.26, 13.88], [0.0, 5.86, 15.95], [2.07, 7.33, 15.95], [2.07, 8.79, 18.02], [0.0, 10.26, 18.02], [0.0, 5.86, 20.1], [2.07, 7.33, 20.1], [2.07, 8.79, 22.17], [0.0, 10.26, 22.17], [-0.09, 6.08, 23.99], [2.05, 7.38, 24.27], [1.93, 8.84, 26.4], [-0.06, 10.38, 26.57], [-0.19, 6.07, 27.34], [1.91, 7.05, 28.21], [0.01, 12.17, 8.19], [2.08, 13.31, 7.54], [-6.21, 8.83, 9.63], [0.01, 16.14, 9.8], [0.0, 11.77, 11.87], [2.08, 13.23, 11.77], [-6.22, 8.79, 13.88], [-0.0, 16.12, 13.88], [0.0, 11.72, 15.95], [2.07, 13.19, 15.95], [-6.22, 8.79, 18.02], [-0.0, 16.12, 18.02], [0.0, 11.72, 20.1], [2.07, 13.19, 20.1], [-6.22, 8.79, 22.17], [-0.0, 16.12, 22.17], [-0.01, 11.67, 24.33], [2.04, 13.19, 24.26], [2.11, 14.54, 26.4], [0.08, 16.11, 26.55], [-0.16, 11.69, 28.89], [2.17, 12.99, 28.41], [4.15, 6.3, 8.19], [6.23, 7.45, 7.54], [-2.07, 2.96, 9.63], [4.15, 10.28, 9.8], [4.15, 5.91, 11.87], [6.22, 7.37, 11.77], [6.22, 8.79, 13.88], [4.15, 10.26, 13.88], [4.15, 5.86, 15.95], [6.22, 7.33, 15.95], [6.22, 8.79, 18.02], [4.15, 10.26, 18.02], [4.15, 5.86, 20.1], [6.22, 7.33, 20.1], [6.22, 8.79, 22.17], [4.15, 10.26, 22.17], [4.12, 5.9, 24.2], [6.29, 7.17, 24.09], [6.18, 8.58, 26.13], [4.13, 10.07, 26.12], [4.22, 6.09, 28.3], [6.36, 7.44, 28.32], [-4.28, 10.94, 48.46], [-2.31, 6.14, 48.33], [-2.07, 8.3, 48.41], [1.62, 10.62, 48.29], [-4.31, 8.83, 48.13], [-0.09, 11.79, 48.05], [-1.97, 12.81, 48.29], [1.8, 6.3, 47.91], [-6.26, 11.5, 47.89], [-4.28, 6.58, 47.85], [-3.14, 11.63, 46.72], [0.87, 12.7, 46.39], [-1.42, 6.3, 46.38], [-1.05, 10.77, 46.43], [-1.48, 8.61, 46.28], [2.74, 2.75, 46.34], [0.66, 8.29, 46.1], [-3.61, 9.43, 46.14], [-5.11, 12.34, 46.14], [0.8, 6.05, 45.98], [3.97, 3.62, 44.66], [-0.33, 11.85, 44.57], [-2.55, 12.42, 44.58], [-6.08, 9.55, 44.37], [-6.35, 11.73, 44.32], [-2.24, 5.86, 44.31], [1.64, 10.98, 44.26], [-1.92, 8.1, 44.09], [-4.13, 8.68, 44.06], [-0.15, 5.16, 43.98], [3.07, 2.77, 42.66], [0.66, 8.17, 42.54], [-0.84, 11.11, 42.52], [-5.12, 12.24, 42.5], [-2.96, 11.95, 42.38], [1.11, 6.03, 42.38], [-3.4, 9.81, 42.26], [-3.04, 14.22, 42.24], [-5.32, 7.83, 42.22], [-1.3, 8.96, 42.1], [-0.11, 13.92, 40.76], [1.86, 8.99, 40.71], [2.05, 2.48, 40.67], [-2.33, 7.81, 40.51], [-0.15, 11.73, 40.44], [-4.3, 8.8, 40.44], [-6.26, 9.79, 40.37], [-2.36, 12.19, 40.21], [-2.16, 14.47, 40.16], [-0.2, 9.54, 40.12], [1.0, 5.71, 38.78], [-3.28, 9.77, 38.66], [-5.56, 12.17, 38.64], [-5.2, 7.79, 38.62], [2.65, 2.72, 38.5], [-1.42, 8.64, 38.5], [-3.48, 14.15, 38.38], [0.53, 12.35, 38.36], [-0.97, 6.5, 38.34], [-3.37, 11.89, 38.22], [-0.16, 9.49, 36.88], [-4.46, 8.92, 36.83], [1.61, 6.57, 36.79], [-1.95, 12.48, 36.63], [-2.23, 5.87, 36.56], [-6.37, 11.73, 36.56], [-2.5, 8.05, 36.49], [2.22, 2.24, 36.33], [0.0, 11.61, 36.29], [-4.29, 11.04, 36.24], [-1.1, 8.63, 34.91], [-3.48, 14.01, 34.79], [-4.97, 8.23, 34.75], [-0.97, 6.37, 34.75], [1.18, 6.04, 34.67], [-3.04, 11.88, 34.61], [0.76, 12.73, 34.47], [1.1, 8.36, 34.53], [-1.16, 10.75, 34.49], [2.84, 3.06, 34.33], [-4.3, 11.08, 32.95], [-2.26, 6.07, 32.93], [-2.07, 8.39, 32.91], [1.95, 10.74, 32.71], [-4.26, 8.89, 32.63], [-0.15, 11.63, 32.64], [-2.07, 12.66, 32.65], [1.81, 6.33, 32.56], [-6.34, 11.55, 32.17], [-4.32, 6.69, 32.37], [-3.08, 11.57, 31.01], [0.86, 12.69, 31.04], [-1.23, 6.35, 31.05], [-1.02, 10.72, 30.71], [-1.49, 8.56, 30.71], [2.73, 2.79, 30.78], [0.7, 8.37, 30.9], [-3.54, 9.47, 30.68], [-5.01, 12.41, 30.49], [0.8, 6.14, 30.63], [4.01, 8.01, 48.46], [-2.31, 14.93, 48.33], [6.22, 5.37, 48.41], [1.62, 1.83, 48.29], [3.98, 5.9, 48.13], [-0.09, 2.99, 48.05], [-1.97, 4.02, 48.29], [-6.49, 9.24, 47.91], [2.03, 8.57, 47.89], [4.01, 3.65, 47.85], [5.15, 8.69, 46.72], [0.87, 3.9, 46.39], [-1.42, 15.09, 46.38], [-1.05, 1.97, 46.43], [6.81, 5.68, 46.28], [2.74, 11.54, 46.34], [-7.63, 11.22, 46.1], [4.68, 6.5, 46.14], [3.18, 9.41, 46.14], [0.8, 14.84, 45.98], [-4.32, 6.55, 44.66], [-0.33, 3.06, 44.57], [-2.55, 3.63, 44.58], [2.21, 6.62, 44.37], [1.94, 8.8, 44.32], [-2.24, 14.66, 44.31], [1.64, 2.18, 44.26], [6.37, 5.17, 44.09], [4.16, 5.75, 44.06], [-0.15, 13.96, 43.98], [3.07, 11.57, 42.66], [-7.63, 11.1, 42.54], [-0.84, 2.32, 42.52], [3.17, 9.31, 42.5], [5.34, 9.02, 42.38], [1.11, 14.82, 42.38], [4.89, 6.88, 42.26], [-3.04, 5.43, 42.24], [2.97, 4.89, 42.22], [6.99, 6.03, 42.1], [-0.11, 5.13, 40.76], [-6.43, 11.92, 40.71], [2.05, 11.27, 40.67], [5.96, 4.88, 40.51], [-0.15, 2.94, 40.44], [3.99, 5.87, 40.44], [2.03, 6.86, 40.37], [-2.36, 3.39, 40.21], [-2.16, 5.68, 40.16], [-0.2, 0.75, 40.12], [1.0, 14.5, 38.78], [5.01, 6.84, 38.66], [2.73, 9.24, 38.64], [3.1, 4.86, 38.62], [2.65, 11.51, 38.5], [6.87, 5.71, 38.5], [-3.48, 5.36, 38.38], [0.53, 3.55, 38.36], [-0.97, 15.29, 38.34], [4.92, 8.96, 38.22], [-0.16, 0.69, 36.88], [3.84, 5.99, 36.83], [-6.68, 9.5, 36.79], [-1.95, 3.68, 36.63], [-2.23, 14.66, 36.56], [1.92, 8.8, 36.56], [5.79, 5.12, 36.49], [2.22, 11.03, 36.33], [0.0, 2.82, 36.29], [4.0, 8.11, 36.24], [7.23, 5.73, 34.87], [-3.48, 5.22, 34.78], [3.32, 5.22, 34.77], [-0.94, 15.17, 34.77], [1.2, 14.91, 34.56], [5.26, 8.96, 34.57], [0.78, 3.92, 34.51], [-7.16, 11.32, 34.41], [-1.17, 1.99, 34.48], [2.86, 11.95, 34.37], [4.08, 8.09, 32.8], [-2.24, 14.81, 32.98], [6.16, 5.37, 32.94], [1.84, 1.95, 32.64], [4.0, 5.84, 32.68], [-0.14, 3.01, 32.61], [-2.14, 3.94, 32.57], [-6.52, 9.3, 32.32], [1.94, 8.58, 32.57], [3.98, 3.64, 32.33], [5.26, 8.59, 30.92], [1.0, 4.01, 30.92], [-1.26, 15.12, 31.07], [-1.14, 1.7, 31.28], [6.71, 5.56, 30.77], [2.77, 11.67, 30.88], [-7.66, 11.12, 30.29], [4.53, 6.24, 30.54], [4.06, 10.19, 29.97], [0.69, 14.74, 30.44]], "relaxed_positions_A": [[-4.14, 6.3, 8.19], [-2.06, 7.45, 7.54], [-2.07, 8.83, 9.63], [-4.14, 10.28, 9.8], [-4.14, 5.91, 11.87], [-2.07, 7.37, 11.77], [-2.07, 8.79, 13.88], [-4.15, 10.26, 13.88], [-4.15, 5.86, 15.95], [-2.07, 7.33, 15.95], [-2.07, 8.79, 18.02], [-4.15, 10.26, 18.02], [-4.15, 5.86, 20.1], [-2.07, 7.33, 20.1], [-2.07, 8.79, 22.17], [-4.15, 10.26, 22.17], [-4.16, 5.9, 24.21], [-2.16, 7.47, 24.31], [-2.18, 9.03, 26.37], [-4.29, 10.4, 26.44], [-3.94, 5.53, 28.19], [-2.14, 7.31, 28.22], [-4.14, 12.17, 8.19], [-2.06, 13.31, 7.54], [-2.07, 14.69, 9.63], [4.15, 4.42, 9.8], [-4.14, 11.77, 11.87], [-2.07, 13.23, 11.77], [-2.07, 14.66, 13.88], [4.15, 4.4, 13.88], [-4.15, 11.72, 15.95], [-2.07, 13.19, 15.95], [-2.07, 14.66, 18.02], [4.15, 4.4, 18.02], [-4.15, 11.72, 20.1], [-2.07, 13.19, 20.1], [-2.07, 14.66, 22.17], [4.15, 4.4, 22.17], [-4.1, 11.72, 24.25], [-2.04, 13.22, 24.3], [-2.0, 14.57, 26.48], [4.33, 4.49, 26.33], [-4.5, 12.22, 28.19], [-2.2, 13.24, 28.64], [0.01, 0.44, 8.19], [2.08, 1.59, 7.54], [2.08, 2.96, 9.63], [0.01, 4.42, 9.8], [0.0, 0.05, 11.87], [2.08, 1.51, 11.77], [2.07, 2.93, 13.88], [0.0, 4.4, 13.88], [0.0, 0.0, 15.95], [2.07, 1.47, 15.95], [2.07, 2.93, 18.02], [0.0, 4.4, 18.02], [0.0, 0.0, 20.1], [2.07, 1.47, 20.1], [2.07, 2.93, 22.17], [0.0, 4.4, 22.17], [0.06, 17.43, 24.36], [-6.21, 13.12, 24.17], [2.2, 3.23, 25.89], [-0.11, 4.27, 25.8], [0.36, 0.4, 28.33], [2.01, 2.22, 28.14], [0.01, 6.3, 8.19], [2.08, 7.45, 7.54], [2.08, 8.83, 9.63], [0.01, 10.28, 9.8], [0.0, 5.91, 11.87], [2.08, 7.37, 11.77], [2.07, 8.79, 13.88], [0.0, 10.26, 13.88], [0.0, 5.86, 15.95], [2.07, 7.33, 15.95], [2.07, 8.79, 18.02], [0.0, 10.26, 18.02], [0.0, 5.86, 20.1], [2.07, 7.33, 20.1], [2.07, 8.79, 22.17], [0.0, 10.26, 22.17], [-0.09, 6.08, 24.0], [2.05, 7.38, 24.26], [1.93, 8.85, 26.39], [-0.06, 10.39, 26.58], [-0.2, 6.09, 27.36], [1.92, 7.06, 28.21], [0.01, 12.17, 8.19], [2.08, 13.31, 7.54], [-6.21, 8.83, 9.63], [0.01, 16.14, 9.8], [0.0, 11.77, 11.87], [2.08, 13.23, 11.77], [-6.22, 8.79, 13.88], [0.0, 16.12, 13.88], [0.0, 11.72, 15.95], [2.07, 13.19, 15.95], [-6.22, 8.79, 18.02], [0.0, 16.12, 18.02], [0.0, 11.72, 20.1], [2.07, 13.19, 20.1], [-6.22, 8.79, 22.17], [0.0, 16.12, 22.17], [-0.01, 11.67, 24.34], [2.04, 13.19, 24.25], [2.11, 14.54, 26.4], [0.08, 16.1, 26.55], [-0.15, 11.71, 28.95], [2.17, 12.99, 28.41], [4.15, 6.3, 8.19], [6.23, 7.45, 7.54], [-2.07, 2.96, 9.63], [4.15, 10.28, 9.8], [4.15, 5.91, 11.87], [6.22, 7.37, 11.77], [6.22, 8.79, 13.88], [4.15, 10.26, 13.88], [4.15, 5.86, 15.95], [6.22, 7.33, 15.95], [6.22, 8.79, 18.02], [4.15, 10.26, 18.02], [4.15, 5.86, 20.1], [6.22, 7.33, 20.1], [6.22, 8.79, 22.17], [4.15, 10.26, 22.17], [4.12, 5.89, 24.22], [6.29, 7.17, 24.09], [6.19, 8.59, 26.13], [4.13, 10.07, 26.11], [4.23, 6.1, 28.32], [6.35, 7.47, 28.33], [-4.29, 10.93, 48.46], [-2.31, 6.12, 48.32], [-2.08, 8.28, 48.4], [1.62, 10.6, 48.29], [-4.32, 8.81, 48.12], [-0.09, 11.77, 48.04], [-1.97, 12.79, 48.28], [1.8, 6.29, 47.9], [-6.27, 11.48, 47.88], [-4.28, 6.57, 47.84], [-3.14, 11.61, 46.71], [0.87, 12.68, 46.39], [-1.43, 6.28, 46.37], [-1.06, 10.75, 46.42], [-1.49, 8.59, 46.28], [2.74, 2.73, 46.33], [0.66, 8.27, 46.09], [-3.61, 9.41, 46.14], [-5.12, 12.33, 46.14], [0.79, 6.03, 45.97], [3.97, 3.6, 44.65], [-0.33, 11.83, 44.56], [-2.55, 12.41, 44.58], [-6.09, 9.53, 44.36], [-6.35, 11.72, 44.31], [-2.24, 5.85, 44.3], [1.63, 10.96, 44.26], [-1.92, 8.09, 44.09], [-4.14, 8.66, 44.05], [-0.15, 5.15, 43.98], [3.06, 2.76, 42.65], [0.66, 8.15, 42.53], [-0.84, 11.1, 42.51], [-5.12, 12.22, 42.49], [-2.96, 11.93, 42.37], [1.11, 6.01, 42.37], [-3.4, 9.79, 42.26], [-3.04, 14.21, 42.23], [-5.32, 7.81, 42.22], [-1.31, 8.94, 42.1], [-0.11, 13.9, 40.76], [1.85, 8.97, 40.71], [2.05, 2.46, 40.66], [-2.33, 7.79, 40.5], [-0.16, 11.71, 40.43], [-4.3, 8.78, 40.43], [-6.27, 9.77, 40.37], [-2.36, 12.17, 40.2], [-2.17, 14.46, 40.16], [-0.2, 9.52, 40.11], [1.0, 5.69, 38.77], [-3.28, 9.76, 38.65], [-5.56, 12.15, 38.63], [-5.2, 7.77, 38.61], [2.65, 2.7, 38.49], [-1.42, 8.62, 38.49], [-3.48, 14.14, 38.38], [0.53, 12.33, 38.36], [-0.97, 6.48, 38.34], [-3.38, 11.87, 38.22], [-0.16, 9.47, 36.88], [-4.46, 8.9, 36.83], [1.61, 6.55, 36.78], [-1.95, 12.46, 36.62], [-2.23, 5.85, 36.55], [-6.37, 11.71, 36.55], [-2.51, 8.03, 36.49], [2.22, 2.22, 36.32], [0.0, 11.59, 36.28], [-4.29, 11.03, 36.23], [-1.1, 8.61, 34.91], [-3.48, 13.99, 34.79], [-4.98, 8.2, 34.75], [-0.98, 6.35, 34.74], [1.17, 6.02, 34.67], [-3.04, 11.86, 34.62], [0.75, 12.72, 34.46], [1.09, 8.34, 34.53], [-1.17, 10.73, 34.5], [2.84, 3.04, 34.33], [-4.31, 11.08, 32.95], [-2.27, 6.06, 32.94], [-2.08, 8.38, 32.91], [1.95, 10.73, 32.71], [-4.27, 8.88, 32.65], [-0.16, 11.61, 32.65], [-2.08, 12.64, 32.66], [1.81, 6.32, 32.56], [-6.34, 11.54, 32.18], [-4.32, 6.68, 32.38], [-3.09, 11.55, 31.03], [0.85, 12.67, 31.03], [-1.21, 6.33, 31.07], [-1.03, 10.71, 30.73], [-1.51, 8.54, 30.72], [2.73, 2.79, 30.8], [0.7, 8.37, 30.92], [-3.56, 9.46, 30.69], [-5.02, 12.39, 30.5], [0.81, 6.14, 30.64], [4.0, 8.0, 48.46], [-2.31, 14.92, 48.32], [6.21, 5.35, 48.4], [1.62, 1.81, 48.29], [3.97, 5.88, 48.12], [-0.09, 2.98, 48.04], [-1.97, 4.0, 48.28], [-6.49, 9.22, 47.9], [2.02, 8.55, 47.88], [4.01, 3.64, 47.84], [5.15, 8.68, 46.71], [0.87, 3.89, 46.39], [-1.43, 15.08, 46.37], [-1.06, 1.96, 46.42], [6.8, 5.66, 46.28], [2.74, 11.53, 46.33], [-7.63, 11.21, 46.09], [4.68, 6.48, 46.14], [3.17, 9.4, 46.14], [0.79, 14.83, 45.97], [-4.32, 6.53, 44.65], [-0.33, 3.04, 44.56], [-2.55, 3.61, 44.58], [2.2, 6.6, 44.36], [1.94, 8.79, 44.31], [-2.24, 14.64, 44.3], [1.63, 2.17, 44.26], [6.37, 5.16, 44.09], [4.15, 5.73, 44.05], [-0.15, 13.94, 43.98], [3.06, 11.55, 42.65], [-7.63, 11.08, 42.53], [-0.84, 2.3, 42.51], [3.17, 9.29, 42.49], [5.33, 9.0, 42.37], [1.11, 14.81, 42.37], [4.89, 6.86, 42.26], [-3.04, 5.41, 42.23], [2.97, 4.88, 42.22], [6.98, 6.01, 42.1], [-0.11, 5.11, 40.76], [-6.44, 11.9, 40.71], [2.05, 11.26, 40.66], [5.96, 4.86, 40.5], [-0.16, 2.92, 40.43], [3.99, 5.85, 40.43], [2.02, 6.84, 40.37], [-2.36, 3.38, 40.2], [-2.17, 5.66, 40.16], [-0.2, 0.73, 40.11], [1.0, 14.49, 38.77], [5.01, 6.82, 38.65], [2.73, 9.22, 38.63], [3.09, 4.84, 38.61], [2.65, 11.5, 38.49], [6.87, 5.69, 38.49], [-3.48, 5.34, 38.38], [0.53, 3.54, 38.36], [-0.97, 15.28, 38.34], [4.91, 8.94, 38.22], [-0.16, 0.68, 36.88], [3.83, 5.97, 36.83], [-6.68, 9.48, 36.78], [-1.95, 3.67, 36.62], [-2.23, 14.64, 36.55], [1.92, 8.78, 36.55], [5.78, 5.1, 36.49], [2.22, 11.01, 36.32], [0.0, 2.8, 36.28], [4.0, 8.1, 36.23], [7.23, 5.71, 34.88], [-3.48, 5.21, 34.78], [3.32, 5.19, 34.77], [-0.95, 15.16, 34.77], [1.2, 14.9, 34.56], [5.27, 8.94, 34.57], [0.77, 3.91, 34.52], [-7.16, 11.31, 34.4], [-1.16, 1.98, 34.47], [2.86, 11.93, 34.38], [4.08, 8.07, 32.81], [-2.24, 14.79, 33.0], [6.16, 5.36, 32.95], [1.85, 1.94, 32.64], [4.0, 5.82, 32.7], [-0.14, 3.01, 32.61], [-2.15, 3.93, 32.58], [-6.51, 9.28, 32.34], [1.95, 8.57, 32.58], [3.99, 3.63, 32.33], [5.25, 8.57, 30.94], [1.01, 4.01, 30.95], [-1.22, 15.1, 31.12], [-1.14, 1.68, 31.3], [6.71, 5.54, 30.8], [2.77, 11.65, 30.9], [-7.66, 11.12, 30.3], [4.55, 6.23, 30.56], [4.06, 10.17, 29.98], [0.73, 14.73, 30.46]], "largest_force_eV_per_A": 0.05}, "notes_on_the_results": {"warnings": ["In the slab of Dy₂O₃, the elements' potentials have shifted from the bulk's by amounts that differ by 0.29 eV, and their mean places its edges.", "The joined cell has rearranged, moving an atom of O in Dy₂O₃ by 1.3 Å, and another search could end elsewhere."]}, "run_times": ["structure search with the learned potential PET-MAD and D3 (332 atoms): 1,064 s on 16 vCPUs (AMD EPYC).", "r²SCAN+rVV10 potentials and edges of a bulk crystal in our DFT code, 2 runs (2 to 40 atoms): 9 to 13 s each on 16 vCPUs (AMD EPYC, Intel Xeon).", "HSE06 band edges of a bulk crystal in our DFT code (2 atoms): 7 s on 16 vCPUs (Intel Xeon).", "HSE06 band edges of a bulk crystal in our DFT code (40 atoms): 116 s on 60 vCPUs (AMD EPYC).", "r²SCAN+rVV10 relaxation of a slab in our DFT code, 5 runs (132 to 332 atoms): 169 to 2,991 s each on 16 vCPUs (AMD EPYC, Intel Xeon).", "r²SCAN+rVV10 single point of a slab in our DFT code, 4 runs (132 to 332 atoms): 105 to 1,073 s each on 16 vCPUs (AMD EPYC).", "r²SCAN+rVV10 single point of a slab in our DFT code (332 atoms): 486 s on 60 vCPUs (Intel Xeon).", "r²SCAN+rVV10 single point of a slab in our DFT code, with no result as it stopped with an error, 2 runs: 1,064 to 1,201 s each on 16 vCPUs (Intel Xeon)."]}